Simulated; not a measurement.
{"material": "Pnma MoO₃(100) on I4/mmm Pr₂O₂Te(102)", "family": "junctions of semiconductors and insulators", "design": {"substrate": "Pr2O2Te", "film": "MoO3", "fit": 1}, "method": "One abrupt interface between two stoichiometric slabs in vacuum, at 0 K, with the film strained to the substrate. Indices are on the axes of each space group's standard setting. Each crystal was relaxed beforehand in r²SCAN+rVV10 in VASP. The learned potential PET-MAD ranked its faces and endings, and with D3 chose the arrangement, and but for magnetic metals and some other magnets set the film's thinning and inner displacements and each slab's far face, which DFT holds as they are. r²SCAN+rVV10 in our DFT code (PAW, 480 eV, dipole correction) relaxed up to 6 Å on each side of the interface, and the same atoms of each slab alone, for up to three pairs of endings. The values are those of the pair with the highest work of separation less the cost of its two cuts, which is the potential's less what the bare slabs gain in DFT. Band edges are those of the unstrained bulk crystals in HSE06, plus any spin–orbit shift from r²SCAN in VASP, lined up by the atoms' potentials in each slab's middle, and followed to the interface along any field there.", "check_against_measurements": {"summary": "The valence offsets were compared with published measurements on 103 pairs, whatever face was measured, and the conduction offsets on 40, many of them derived from measured gaps. They were 0.91 and 0.93 eV off (root mean square). Half of the valence offsets were within 0.38 eV, but 19 missed by over 1 eV, and the worst by 3.9 eV. Sorted afterwards, those with a face that is said to be made neutral by a partly filled plane, or with a warning of a field, did no better than predicting no change, and those with a gap of over 6 eV were about 1.2 eV off. The work and the dipole are unchecked. About a fifth of the library was added after this comparison: most of its magnets, ordered alloys and semimetals, every crystal of over 24 atoms, and those with Pr, Nd or a noble gas.", "properties": {"valence offset": {"bar": "missed, with a mean error in a change of 0.92 eV, against a bar of 0.35 and 1.76 for predicting no change", "least_change_taken_as_resolved": "0.95 eV"}, "conduction offset": {"bar": "missed, with a mean error in a change of 0.70 eV, against a bar of 0.35 and 1.42 for predicting no change", "least_change_taken_as_resolved": "0.95 eV"}}}, "warnings": ["The 4f electrons of Pr are held in the core, as for a trivalent atom, by pslibrary's PAW files with an added f projector that was set by agreement with VASP.", "In real Pr₂O₂Te, 4f levels can lie inside this gap, which may then be narrower, and neither code has them.", "Nothing tests how far the two crystals would react in time, or whether this interface could be grown. Other faces, endings or oxygen contents can give very different values."], "caution": "Some of these results are doubtful; see the notes after them.", "substrate": {"formula": "Pr2O2Te", "space_group": "I4/mmm", "lattice_lengths_A": [4.078, 4.078, 12.969], "face": "(102)", "cells_in_the_ending": 1, "outer_planes_before_relaxing": "Pr, O₂Te at 0.6 Å, Pr at 1.3 Å, Pr at 1.7 Å", "on_the_relaxed_bare_face": "each element's outermost atom lies at a depth of 0.0 Å for Pr, 0.3 Å for O and 0.5 Å for Te", "hse06_gap_eV": 2.25, "r2scan_rvv10_gap_without_spin_orbit_coupling_eV": 2.06, "spin_orbit_coupling_included": true, "bare_ionisation_energy_eV": 3.84, "bare_electron_affinity_eV": 1.6}, "film": {"formula": "MoO3", "space_group": "Pnma", "lattice_lengths_A": [13.616, 3.687, 3.901], "face": "(100)", "cells_in_the_ending": 1, "outer_planes_before_relaxing": "O, MoO at 1.8 Å, O at 2.2 Å", "on_the_relaxed_bare_face": "each element's outermost atom lies at a depth of 0.0 Å for O and 1.6 Å for Mo", "note": "The lattice lengths are the unstrained crystal's, and the bare levels the strained film's.", "hse06_gap_eV": 3.2, "r2scan_rvv10_gap_without_spin_orbit_coupling_eV": 2.25, "spin_orbit_coupling_included": true, "bare_ionisation_energy_eV": 9.58, "bare_electron_affinity_eV": 6.38}, "fit": "4 cells of MoO₃(100) on 1 of Pr₂O₂Te(102), with [001] along [010], in 62.5 Å² and 151 atoms; the film is strained by +4.5% and +3.9% in the plane and −4.8% along its normal", "values": {"valence_offset_eV": -3.08, "conduction_offset_eV": -2.13, "work_of_separation_J_per_m2": 0.69, "shortest_distance_across_A": 2.44, "interface_dipole_eV": 2.66, "alignment": "staggered (type II), with the lower conduction edge in MoO₃ and the higher valence edge in Pr₂O₂Te"}, "standard_errors": {"valence_offset_eV": 0.2, "conduction_offset_eV": 0.2, "interface_dipole_eV": 0.2}, "definitions": {"valence_offset_eV": "The film's valence edge less the substrate's.", "conduction_offset_eV": "The film's conduction edge less the substrate's.", "work_of_separation_J_per_m2": "The energy to part the interface into two relaxed slabs, with the film still strained.", "shortest_distance_across_A": "The shortest distance between an atom of the substrate and one of the film.", "interface_dipole_eV": "How far joining raises the film's levels against the substrate's, from where a common vacuum level puts them.", "standard_errors": "Rough allowances for tied endings, a field in a slab, charge in r²SCAN's bands or a semimetal's gap on the k-mesh. They aren't statistical, and leave out the method's own error."}, "search": ["the learned potential PET-MAD, with D3's dispersion, relaxed 32 placings, and has a work of separation of 1.03 J/m² for this one", "Pr₂O₂Te ends, before relaxing and in one cell of its face, in Pr, O₂Te at 0.6 Å, Pr at 1.3 Å, Pr at 1.7 Å", "MoO₃ ends, before relaxing and in one cell of its face, in O, MoO at 1.8 Å, O at 2.2 Å", "the potential has no spin, and was given La in place of Pr"], "other_endings": [], "bonding": "shortest distance across 2.44 Å (O–Pr, the film's atom first); contacts within 1.17 times their covalent radii and 0.7 Å of both atoms' shortest: O–Pr 4.8 per nm² at 2.44–2.51 Å", "structure": {"cell_A": [[4.078, 0.0, 0.0], [0.0, 15.321, 0.0], [0.0, 0.0, 53.76]], "symbols": "Pr O O Te Pr Pr O O Te Pr Pr O O Te Pr Pr O O Te Pr Pr O O Te Pr Pr O O Te Pr Pr O O Te Pr Pr O O Te Pr Pr O O Te Pr Pr O O Te Pr Pr O O Te Pr O Mo O O O O Mo O O Mo O O O O Mo O O Mo O O O O Mo O O Mo O O O O Mo O O Mo O O O O Mo O O Mo O O O O Mo O O Mo O O O O Mo O O Mo O O O O Mo O O Mo O O O O Mo O O Mo O O O O Mo O O Mo O O O O Mo O O Mo O O O O Mo O", "substrate_atoms": 55, "positions_from_the_learned_potential_A": [[2.04, 13.37, 7.39], [0.0, 6.89, 7.94], [4.08, 14.32, 7.77], [4.08, 10.72, 7.84], [2.04, 7.88, 8.47], [4.08, 4.81, 9.07], [2.04, 13.55, 9.61], [2.04, 5.85, 9.63], [2.03, 2.08, 9.58], [4.08, 14.63, 10.16], [2.04, 11.44, 10.74], [0.0, 4.84, 11.38], [4.08, 12.51, 11.34], [4.08, 8.65, 11.32], [2.04, 5.85, 12.04], [4.08, 2.71, 12.45], [2.04, 11.43, 13.1], [2.04, 3.77, 13.1], [2.04, 15.26, 13.1], [0.0, 12.43, 13.73], [2.04, 9.34, 14.2], [4.08, 2.68, 14.83], [4.08, 10.34, 14.83], [4.08, 6.51, 14.83], [2.04, 3.68, 15.45], [4.08, 0.6, 15.92], [2.04, 9.26, 16.55], [2.04, 1.6, 16.55], [2.04, 13.09, 16.55], [0.0, 10.26, 17.18], [2.04, 7.17, 17.65], [4.08, 0.51, 18.28], [4.08, 8.17, 18.28], [4.08, 4.34, 18.28], [2.04, 1.51, 18.91], [4.08, 13.75, 19.38], [2.04, 7.09, 20.0], [2.04, 14.75, 20.0], [2.04, 10.92, 20.0], [4.07, 8.11, 20.69], [2.03, 5.05, 21.3], [0.01, 13.7, 21.69], [4.07, 6.06, 21.87], [4.07, 2.25, 21.72], [2.04, 14.73, 22.38], [0.02, 11.57, 22.88], [2.02, 5.1, 23.66], [2.06, 12.64, 23.38], [2.04, 8.79, 23.48], [4.06, 6.09, 24.33], [2.01, 3.0, 24.89], [0.03, 11.77, 25.13], [4.05, 4.0, 25.23], [4.04, 0.14, 25.11], [2.08, 12.56, 25.74], [1.93, 12.35, 46.37], [2.21, 12.36, 44.73], [3.93, 12.36, 44.59], [1.89, 10.44, 44.25], [1.76, 12.36, 42.52], [3.81, 10.44, 42.2], [1.45, 10.44, 42.05], [1.7, 10.44, 40.39], [3.75, 12.36, 39.9], [3.5, 12.36, 38.24], [1.78, 12.39, 38.07], [3.82, 10.45, 37.77], [3.94, 12.37, 36.04], [1.9, 10.43, 35.74], [0.18, 10.47, 35.57], [4.01, 10.48, 33.91], [1.99, 12.4, 33.41], [2.25, 12.37, 31.77], [3.97, 12.37, 31.6], [1.92, 10.44, 31.22], [1.76, 12.4, 29.63], [3.83, 10.46, 29.21], [1.47, 10.45, 29.13], [1.81, 10.7, 27.46], [1.93, 8.52, 46.37], [2.21, 8.53, 44.73], [3.93, 8.53, 44.59], [1.89, 6.61, 44.25], [1.76, 8.53, 42.52], [3.81, 6.61, 42.2], [1.45, 6.61, 42.05], [1.7, 6.61, 40.39], [3.75, 8.53, 39.9], [3.5, 8.53, 38.24], [1.78, 8.56, 38.07], [3.82, 6.62, 37.77], [3.94, 8.54, 36.04], [1.9, 6.6, 35.74], [0.18, 6.64, 35.57], [4.01, 6.64, 33.91], [1.99, 8.57, 33.41], [2.23, 8.53, 31.77], [3.95, 8.53, 31.56], [1.9, 6.65, 31.19], [1.79, 8.55, 29.37], [3.85, 6.65, 29.04], [1.48, 6.63, 28.9], [1.73, 6.58, 27.21], [1.93, 4.69, 46.37], [2.21, 4.7, 44.73], [3.93, 4.7, 44.59], [1.89, 2.78, 44.25], [1.76, 4.7, 42.52], [3.81, 2.78, 42.2], [1.45, 2.78, 42.05], [1.7, 2.78, 40.39], [3.75, 4.7, 39.9], [3.5, 4.7, 38.24], [1.78, 4.73, 38.07], [3.82, 2.79, 37.77], [3.94, 4.71, 36.04], [1.9, 2.77, 35.74], [0.18, 2.81, 35.57], [4.01, 2.81, 33.91], [1.99, 4.74, 33.41], [2.23, 4.77, 31.77], [3.94, 4.76, 31.56], [1.91, 2.86, 31.2], [1.79, 4.75, 29.4], [3.85, 2.83, 29.16], [1.48, 2.82, 29.07], [1.81, 2.76, 27.38], [1.93, 0.86, 46.37], [2.21, 0.87, 44.73], [3.93, 0.87, 44.59], [1.89, 14.27, 44.25], [1.76, 0.87, 42.52], [3.81, 14.27, 42.2], [1.45, 14.27, 42.05], [1.7, 14.27, 40.39], [3.75, 0.87, 39.9], [3.5, 0.87, 38.24], [1.78, 0.9, 38.07], [3.82, 14.28, 37.77], [3.94, 0.88, 36.04], [1.9, 14.26, 35.74], [0.18, 14.3, 35.57], [4.01, 14.31, 33.91], [1.99, 0.91, 33.41], [2.25, 0.94, 31.77], [3.97, 0.94, 31.59], [1.93, 14.33, 31.28], [1.78, 0.91, 29.55], [3.8, 14.33, 29.29], [1.43, 14.32, 29.24], [1.78, 14.19, 27.55]], "relaxed_positions_A": [[2.04, 13.37, 7.39], [0.0, 6.89, 7.94], [4.08, 14.32, 7.77], [4.08, 10.72, 7.84], [2.04, 7.88, 8.47], [4.08, 4.81, 9.07], [2.04, 13.55, 9.61], [2.04, 5.85, 9.63], [2.03, 2.08, 9.58], [4.08, 14.63, 10.16], [2.04, 11.44, 10.74], [0.0, 4.84, 11.38], [4.08, 12.51, 11.34], [4.08, 8.65, 11.32], [2.04, 5.85, 12.04], [4.08, 2.71, 12.45], [2.04, 11.43, 13.1], [2.04, 3.77, 13.1], [2.04, 15.26, 13.1], [0.0, 12.43, 13.73], [2.04, 9.34, 14.2], [4.08, 2.68, 14.83], [4.08, 10.34, 14.83], [4.08, 6.51, 14.83], [2.04, 3.68, 15.45], [4.08, 0.6, 15.92], [2.04, 9.26, 16.55], [2.04, 1.6, 16.55], [2.04, 13.09, 16.55], [0.0, 10.26, 17.18], [2.04, 7.17, 17.65], [4.08, 0.51, 18.28], [4.08, 8.17, 18.28], [4.08, 4.34, 18.28], [2.04, 1.51, 18.91], [4.08, 13.75, 19.38], [2.04, 7.09, 20.0], [2.04, 14.75, 20.0], [2.04, 10.92, 20.0], [4.08, 8.14, 20.66], [2.03, 5.08, 21.23], [-0.0, 13.66, 21.71], [4.07, 6.06, 21.8], [4.07, 2.26, 21.77], [2.04, 14.67, 22.34], [0.0, 11.56, 22.88], [2.03, 5.13, 23.58], [2.04, 12.62, 23.41], [2.04, 8.81, 23.43], [4.07, 6.17, 24.16], [2.02, 3.19, 24.92], [0.0, 11.76, 25.18], [4.06, 4.19, 25.32], [4.07, 0.43, 24.81], [2.05, 12.55, 25.71], [1.94, 12.38, 46.31], [2.22, 12.39, 44.67], [3.94, 12.39, 44.53], [1.9, 10.47, 44.19], [1.77, 12.38, 42.46], [3.82, 10.47, 42.14], [1.46, 10.46, 41.99], [1.71, 10.47, 40.33], [3.76, 12.38, 39.84], [3.51, 12.39, 38.18], [1.79, 12.41, 38.01], [3.83, 10.48, 37.71], [3.95, 12.4, 35.98], [1.91, 10.46, 35.68], [0.19, 10.5, 35.51], [4.02, 10.5, 33.85], [2.0, 12.42, 33.35], [2.29, 12.41, 31.7], [4.0, 12.41, 31.57], [1.95, 10.5, 31.21], [1.78, 12.45, 29.59], [3.85, 10.53, 29.18], [1.5, 10.48, 29.09], [1.81, 10.72, 27.43], [1.94, 8.55, 46.31], [2.22, 8.56, 44.67], [3.94, 8.56, 44.53], [1.9, 6.64, 44.19], [1.77, 8.55, 42.46], [3.82, 6.64, 42.14], [1.46, 6.63, 41.99], [1.71, 6.64, 40.33], [3.76, 8.55, 39.84], [3.51, 8.56, 38.18], [1.79, 8.58, 38.01], [3.83, 6.65, 37.71], [3.95, 8.57, 35.98], [1.91, 6.62, 35.68], [0.19, 6.67, 35.51], [4.02, 6.67, 33.85], [2.0, 8.59, 33.35], [2.25, 8.56, 31.7], [3.97, 8.58, 31.53], [1.95, 6.68, 31.19], [1.77, 8.62, 29.44], [3.88, 6.69, 29.08], [1.58, 6.65, 28.93], [1.78, 6.6, 27.25], [1.94, 4.72, 46.31], [2.22, 4.73, 44.67], [3.94, 4.72, 44.53], [1.9, 2.81, 44.19], [1.77, 4.72, 42.46], [3.82, 2.81, 42.14], [1.46, 2.8, 41.99], [1.71, 2.8, 40.33], [3.76, 4.72, 39.84], [3.51, 4.73, 38.18], [1.79, 4.75, 38.01], [3.83, 2.82, 37.71], [3.95, 4.73, 35.98], [1.91, 2.79, 35.68], [0.19, 2.84, 35.51], [4.02, 2.84, 33.85], [2.0, 4.76, 33.35], [2.25, 4.78, 31.7], [3.97, 4.77, 31.53], [1.96, 2.85, 31.2], [1.75, 4.75, 29.46], [3.87, 2.81, 29.16], [1.54, 2.86, 29.05], [1.82, 2.82, 27.37], [1.94, 0.89, 46.31], [2.22, 0.9, 44.67], [3.94, 0.89, 44.53], [1.9, 14.3, 44.19], [1.77, 0.89, 42.46], [3.82, 14.3, 42.14], [1.46, 14.29, 41.99], [1.71, 14.3, 40.33], [3.76, 0.89, 39.84], [3.51, 0.9, 38.18], [1.79, 0.92, 38.01], [3.83, 14.31, 37.71], [3.95, 0.9, 35.98], [1.91, 14.29, 35.68], [0.19, 14.33, 35.51], [4.02, 14.33, 33.85], [2.0, 0.93, 33.35], [2.28, 0.95, 31.7], [3.99, 0.94, 31.56], [1.96, 14.34, 31.24], [1.79, 0.9, 29.53], [3.81, 14.34, 29.22], [1.45, 14.35, 29.15], [1.76, 14.23, 27.46]], "largest_force_eV_per_A": 0.073}, "notes_on_the_results": {"warnings": ["The slab of Pr₂O₂Te carries a field, by which its levels are put 0.13 eV higher at the interface than in its middle. The values are less sure for that.", "In r²SCAN's narrower gaps the two crystals' bands overlap, so charge that passes between them may make the offsets too small."]}, "run_times": ["structure search with the learned potential PET-MAD and D3 (151 atoms): 759 s on 16 vCPUs (AMD EPYC).", "r²SCAN+rVV10 potentials and edges of a bulk crystal in our DFT code, 2 runs (5 to 16 atoms): 6 s each on 16 vCPUs (AMD EPYC).", "HSE06 band edges of a bulk crystal in our DFT code (5 atoms): 37 s on 16 vCPUs (Intel Xeon).", "HSE06 band edges of a bulk crystal in our DFT code (16 atoms): 13 s on 16 vCPUs (Intel Xeon).", "r²SCAN+rVV10 relaxation of a slab in our DFT code, 3 runs (55 to 151 atoms): 154 to 1,707 s each on 16 vCPUs (Intel Xeon).", "r²SCAN+rVV10 single point of a slab in our DFT code, 3 runs (55 to 151 atoms): 68 to 363 s each on 16 vCPUs (Intel Xeon)."]}